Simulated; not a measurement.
{"interface": "coincidence interface of B20 CoSi(001) with Ti(0001)", "series": ["Clean interfaces of B20 CoSi(001) with liners and caps", "Clean interfaces of conductors with Ti(0001)"], "method": "Plane-wave PAW r²SCAN in our DFT code, at 0 K, with a smooth cutoff centred on 510 eV. The cell is a superlattice of 204 atoms and 115 Å², with no vacuum. The wire, CoSi, has its own lattice, and its partner is strained to fit. The atoms and the period were relaxed with 3×2 k-points in the plane and 0.25 eV of Gaussian smearing. The works are from single points with 5×3 k-points and 0.2 eV, extrapolated to no smearing, each with a search for lower electronic states, magnetic ones included. The superlattice's k-points are staggered along z on purpose, for which our DFT code can warn of an asymmetric mesh. A parted cell has 13 Å of vacuum and a dipole correction, and was shaken and relaxed, with the atoms at the superlattice's second interface held. No reconstruction of a bare face was searched for. r²SCAN+rVV10, PBEsol and RPBE are single points on those structures, scaled to their own volumes of CoSi.", "search": "The learned potentials PET-MAD-XS and PET-MAD proposed forms of a slab, in three independent searches. They made 96 relaxations and 160 short anneals, over translations of one crystal and over the number of CoSi formula units at the interface. DFT's low forms then had 8 anneals of 20 ps on another learned potential. The orientation and the partner's termination were chosen, and not searched. The interface was kept sharp, so mixing and reaction weren't tried. The wire's termination was chosen too, and it kept its formula, though a real interface may be richer in one of its elements. r²SCAN relaxed 7 of the forms. The lowest (on the finer mesh, where several were close), or a more symmetric one within 0.03 eV of it, was closed into the superlattice, whose second interface is as cut. That was relaxed again when shaken. Nothing there was over 0.05 eV lower.", "known_errors": "On the same structures of nine interfaces with small repeats and no magnetic metal, two of them with compound wires, VASP's r²SCAN (with rVV10 for one), on other k-points, gave works of separation within 0.05 J/m², and within 1.4%, of our DFT code's. In 12 interfaces with elemental wires that were drawn at random, and in five on SiO2, further anneals of twice the length, from another seed, found no form over 0.05 eV lower. No conductor's thickness was tested. A real liner is often amorphous, off its formula, oxidised or mixed with the wire, and a small cell has no widely spaced misfit dislocations.", "lab_check": "This sort missed its lab check, of works of adhesion. Differences between pairs were off by 1.35 J/m², or 143% of their measured size. Ours was the weakest of the one to three interfaces that we calculated for a pair. Those are at 0 K, and their bare faces can be far more reactive than real ones, while most measurements were made hot.", "doubts": ["The partner is strained by up to 3.4%, which a thick film wouldn't be.", "Some of these results are doubtful; see the notes after them."], "works": {"about": "The work of adhesion parts the two materials, and leaves a perfect face of CoSi. It's also the work of separation. The last work parts the wire itself, and leaves its 24 nearest atoms in the cell on the partner, in the nearest minimum.", "work_of_adhesion_J_m2": {"r²SCAN": 3.89, "r²SCAN+rVV10": 4.4, "PBEsol": 4.31, "RPBE": 3.44}, "work_of_parting_within_the_wire_J_m2": {"r²SCAN": 3.43, "r²SCAN+rVV10": 4.03, "PBEsol": 3.96, "RPBE": 2.92}, "weaker_cut_by_the_works_of_separation_and_of_parting": {"within the wire": ["r²SCAN", "r²SCAN+rVV10", "PBEsol", "RPBE"]}}, "r²SCAN": {"surface_cells_of_wire_and_partner": [6, 15], "angle_between_their_shortest_lattice_vectors_deg": 0.0, "wire_strain_percent": 0, "partner_principal_strains_percent": [3.4, -0.5], "wire_thickness_A": 13.6, "partner_thickness_A": 8.8, "wire_atoms_in_a_full_layer": 24, "wire_atoms_added_at_the_interface": 0, "wires_outer_layers": [{"atoms": 24, "spacing_from_the_partners_first_layer_A": 2.34}], "pairs_across_the_interface": {"Co-Ti": {"shortest_A": 2.24, "within_3.43_A": {"pairs_per_nm2": 28.6, "mean_A": 2.86}}, "Si-Ti": {"shortest_A": 2.48, "within_3.25_A": {"pairs_per_nm2": 24.3, "mean_A": 2.77}}}, "layers": {"the wire's first layer": {"Co": {"atoms": 12, "hirshfeld_moment_muB": 0.12, "mean_size_of_those_moments_muB": 0.27, "range_of_heights_A": 1.15}, "Si": {"atoms": 12, "hirshfeld_moment_muB": 0.0, "range_of_heights_A": 1.04}}, "the partner's first layer": {"Ti": {"atoms": 15, "hirshfeld_moment_muB": 0.03, "mean_size_of_those_moments_muB": 0.3, "range_of_heights_A": 0.74}}, "the wire's middle": {"Co": {"atoms": 24, "hirshfeld_moment_muB": -0.01}, "Si": {"atoms": 24, "hirshfeld_moment_muB": 0.0}}, "the partner's middle": {"Ti": {"atoms": 30, "hirshfeld_moment_muB": 0.0}}}, "work_functions_of_the_bare_faces_eV": {"wire": 4.63, "partner, as strained": 3.87}, "sum_of_the_sizes_of_the_atoms_moments_muB": {"joined": 22.9, "parted between the materials": 47.0, "parted within the wire": 36.2}, "with_more_or_fewer_of_the_wires_atoms": {"about": "These are on the relaxations' mesh, with atoms taken from or given to bulk CoSi. The search's slabs have only about 8 Å of the wire, with a free face, and could slide and rebuild.", "lowest_slab_found_by_atoms_added_eV": {"-4": 1.79, "-2": 0.62, "0": 0.0, "+2": 3.84}}}, "structure": {"about": "The superlattice's repeat, relaxed in r²SCAN, in Å. The interface is at z = 11.21, with the wire below it, and x is the wire's [100].", "cell": [[8.764, 0.0, 0.0], [-4.382, 13.147, 0.0], [-0.557, 0.852, 22.426]], "atoms": ["Co 4.764 5.943 0.515", "Co 0.375 5.915 0.529", "Co 4.748 1.516 0.560", "Si 1.256 3.777 0.568", "Si 5.624 3.787 0.574", "Co 0.412 1.539 0.605", "Si 5.657 8.183 0.617", "Si 1.245 8.167 0.649", "Co 0.370 10.274 0.669", "Co 4.772 10.344 0.683", "Si -3.117 12.533 0.714", "Si 1.229 12.551 0.732", "Si -1.767 5.958 1.356", "Si 2.626 5.952 1.398", "Si 2.625 1.586 1.423", "Co 3.499 3.724 1.447", "Si 6.997 1.594 1.457", "Co -0.881 3.722 1.463", "Si -1.757 10.341 1.490", "Co -0.891 8.102 1.495", "Co 3.508 8.104 1.518", "Si 2.629 10.346 1.548", "Co -0.889 12.503 1.557", "Co 3.498 12.506 1.586", "Co 5.679 4.645 2.730", "Co 1.303 4.638 2.738", "Si 0.426 6.772 2.789", "Co 5.681 9.022 2.797", "Si 4.822 6.777 2.798", "Co 1.296 9.016 2.805", "Si 4.802 2.416 2.821", "Co 1.305 0.287 2.827", "Si 0.428 2.416 2.828", "Co 5.679 0.286 2.829", "Si 0.426 11.180 2.880", "Si 4.821 11.185 2.891", "Si -0.947 4.594 3.602", "Si 3.445 4.591 3.607", "Si -0.939 8.979 3.644", "Co -1.815 6.829 3.660", "Si 3.452 8.978 3.663", "Co 2.570 6.827 3.663", "Si 3.437 0.229 3.685", "Co 2.576 2.457 3.696", "Si 7.819 0.230 3.700", "Co 6.948 2.459 3.700", "Co -1.808 11.232 3.732", "Co 2.569 11.233 3.745", "Co 0.375 5.906 4.928", "Co 4.768 5.909 4.940", "Si 1.255 8.157 4.997", "Co 4.763 1.545 4.999", "Si 1.245 3.768 4.999", "Co 0.377 1.545 5.000", "Co 0.374 10.310 5.000", "Co 4.766 10.312 5.010", "Si 5.626 3.772 5.011", "Si 5.639 8.160 5.014", "Si 1.250 12.554 5.075", "Si -3.130 12.552 5.079", "Si 2.628 5.949 5.785", "Si -1.769 5.957 5.795", "Co -0.896 8.122 5.852", "Co 3.497 8.112 5.862", "Si 2.636 10.364 5.865", "Si -1.764 10.370 5.868", "Si 2.616 1.588 5.871", "Co -0.896 3.714 5.872", "Co 3.495 3.714 5.875", "Si 6.995 1.589 5.877", "Co -0.892 12.510 5.938", "Co 3.491 12.502 5.950", "Co 1.304 4.638 7.117", "Si 0.431 6.790 7.122", "Co 1.317 9.039 7.125", "Co 5.679 4.643 7.148", "Co -3.083 9.038 7.162", "Si 4.813 6.793 7.189", "Co 1.305 0.276 7.227", "Co 5.696 0.273 7.231", "Si 0.437 11.193 7.254", "Si 0.421 2.408 7.261", "Si 4.813 2.412 7.277", "Si 4.812 11.187 7.310", "Co 2.586 6.800 7.970", "Si -0.970 4.596 7.978", "Si -0.945 8.987 7.988", "Co -1.816 6.868 7.996", "Si 3.450 4.603 8.006", "Si 3.470 8.971 8.023", "Co 2.588 2.462 8.108", "Si -0.940 13.360 8.110", "Si 3.444 13.351 8.117", "Co -1.817 11.229 8.131", "Co 2.581 11.189 8.133", "Co 6.941 2.479 8.152", "Co 0.342 5.917 9.199", "Si 1.281 8.129 9.278", "Co 4.765 5.914 9.323", "Co 0.382 10.238 9.333", "Si 1.239 3.812 9.414", "Co 0.366 1.544 9.433", "Co 4.759 1.519 9.455", "Co 4.776 10.245 9.458", "Si 5.678 8.113 9.523", "Si 1.258 12.464 9.559", "Si 5.633 3.773 9.623", "Si -3.107 12.525 9.668", "Si -1.739 5.995 10.105", "Co 3.447 7.963 10.142", "Si 2.417 5.949 10.168", "Co -0.781 8.043 10.200", "Si -1.742 10.192 10.220", "Co 3.421 3.882 10.254", "Si 2.595 1.595 10.277", "Co -0.862 3.775 10.288", "Si 2.554 10.183 10.308", "Si 6.967 1.600 10.315", "Co 3.465 12.385 10.331", "Co -0.883 12.484 10.346", "Ti 1.414 8.253 11.873", "Ti 5.468 5.329 11.935", "Ti 0.130 5.642 11.947", "Ti 0.184 10.790 11.965", "Ti 1.401 3.123 12.007", "Ti 0.042 0.560 12.024", "Ti 4.520 2.703 12.031", "Ti 1.296 13.364 12.080", "Ti 4.443 8.420 12.098", "Ti -3.042 11.190 12.132", "Ti -1.415 8.537 12.402", "Ti 7.357 3.210 12.490", "Ti -1.423 13.569 12.526", "Ti 2.952 5.865 12.584", "Ti 3.012 11.173 12.614", "Ti -1.514 6.353 14.172", "Ti 2.959 3.738 14.285", "Ti 2.877 9.001 14.291", "Ti 7.264 1.115 14.311", "Ti 1.151 6.854 14.316", "Ti -3.165 9.495 14.338", "Ti 1.239 1.582 14.357", "Ti 5.586 4.153 14.371", "Ti -1.417 11.625 14.387", "Ti 1.191 12.059 14.442", "Ti 0.258 4.244 14.584", "Ti 4.646 6.853 14.600", "Ti 0.233 9.478 14.650", "Ti -4.117 12.146 14.700", "Ti 4.608 1.543 14.706", "Ti 2.836 5.703 16.379", "Ti -1.578 8.261 16.443", "Ti 2.776 10.911 16.475", "Ti 7.218 3.024 16.480", "Ti -1.573 13.550 16.577", "Ti 6.269 5.627 16.683", "Ti 1.864 3.112 16.695", "Ti 0.198 6.172 16.728", "Ti 1.845 8.343 16.744", "Ti -2.530 10.910 16.780", "Ti 4.489 8.753 16.786", "Ti 1.897 13.568 16.787", "Ti 0.185 0.922 16.793", "Ti 4.508 3.502 16.848", "Ti 0.108 11.407 16.902", "Ti 4.428 11.947 18.452", "Ti 0.111 4.222 18.520", "Ti 4.551 6.603 18.522", "Ti 0.084 9.249 18.672", "Ti 4.497 1.356 18.684", "Ti -1.334 6.698 18.956", "Ti 2.911 4.484 18.986", "Ti -2.708 9.281 19.018", "Ti 1.796 1.921 19.108", "Ti 7.466 1.507 19.138", "Ti 3.014 9.566 19.143", "Ti 6.134 4.070 19.152", "Ti 1.752 12.111 19.162", "Ti 1.827 7.018 19.178", "Ti -1.797 12.254 19.228", "Co 0.727 5.451 20.755", "Co 5.112 5.558 20.763", "Si 4.209 7.787 20.784", "Si 4.220 3.202 20.804", "Si -0.180 3.221 20.836", "Co 0.829 9.996 20.851", "Si -0.120 7.792 20.871", "Co 5.210 1.097 20.881", "Si 4.046 12.080 20.899", "Co 0.681 0.978 20.904", "Co 5.079 10.062 20.914", "Si -0.081 12.095 21.037", "Si -1.480 5.448 21.462", "Si 2.891 5.506 21.492", "Si -1.456 9.915 21.501", "Si 2.914 1.052 21.503", "Co -2.360 7.752 21.628", "Co 2.010 3.299 21.650", "Co 2.012 7.764 21.725", "Co 6.377 3.297 21.727", "Si 2.903 9.891 21.763", "Si 7.277 1.048 21.767", "Co -2.349 12.098 21.817", "Co 1.991 12.100 21.922"]}, "notes_on_the_results": {"doubts": ["Every layer of the partner has left its own lattice, by 0.4 Å or more, so the values are for that distorted crystal.", "The superlattice has an electronic state 0.20 eV below the one in which it was relaxed. The works take that state, with no new relaxation.", "For the superlattice our DFT code warned of lost_moment (in PBEsol and RPBE).", "For the parted cell our DFT code warned of changed_spin (in r²SCAN and r²SCAN+rVV10), lost_moment (in PBEsol and RPBE) and unconfirmed_state (in r²SCAN+rVV10 and RPBE).", "For the cell that is parted in the wire our DFT code warned of changed_order (in r²SCAN), lost_moment (in PBEsol and RPBE) and unconfirmed_state (in r²SCAN and r²SCAN+rVV10)."]}, "run_times": ["search for the interface's forms with the learned potentials PET-MAD-XS and PET-MAD, 3 runs (156 atoms): 1,099 to 1,294 s each on 16 vCPUs (AMD EPYC).", "r²SCAN relaxation of a bulk crystal, in our DFT code, 2 runs (2 to 8 atoms): 11 to 19 s each on 8 vCPUs (AMD EPYC).", "r²SCAN relaxation, in our DFT code, 5 runs (152 to 156 atoms): 247 to 572 s each on 16 vCPUs (AMD EPYC).", "r²SCAN relaxation, in our DFT code, 9 runs (156 to 204 atoms): 9 to 54 s each on one H200.", "anneals by molecular dynamics, and relaxations with a learned potential, and not DFT, 2 runs (154 to 156 atoms): 441 to 554 s each on one shared H100.", "r²SCAN single point, in our DFT code, 7 runs (156 to 204 atoms): 14 to 787 s each on one H200.", "r²SCAN single point, in our DFT code, 2 runs (156 to 204 atoms): 16 to 494 s each on one H100.", "search for the second interface's translation with the learned potential PET-MAD (204 atoms): 716 s on 8 vCPUs (AMD EPYC).", "r²SCAN relaxation, in our DFT code, 2 runs (204 atoms): 39 to 41 s each on one H100.", "r²SCAN+rVV10 relaxation of a bulk crystal, in our DFT code (8 atoms): 23 s on 8 vCPUs (AMD EPYC).", "r²SCAN+rVV10 single point, in our DFT code, 4 runs (204 atoms): 345 to 446 s each on one H200.", "PBEsol relaxation of a bulk crystal, in our DFT code (8 atoms): 20 s on 8 vCPUs (AMD EPYC).", "PBEsol single point, in our DFT code, 4 runs (204 atoms): 41 to 209 s each on one H200.", "RPBE relaxation of a bulk crystal, in our DFT code (8 atoms): 22 s on 8 vCPUs (AMD EPYC).", "RPBE single point, in our DFT code, 3 runs (204 atoms): 55 to 232 s each on one H200.", "RPBE single point, in our DFT code (204 atoms): 170 s on one H100."]}